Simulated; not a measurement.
{"material": "Zr2Al", "structure_type": "space group I4/mcm", "space_group": "I4/mcm (140)", "method": "Plane-wave PAW DFT, on a perfect, fully ordered crystal. r²SCAN, PBEsol and RPBE each relaxed it at 0 K within its space group, and searched its primitive cell for a lower electronic or magnetic state. Each keeps its own lattice. The main method is r²SCAN, whose lattice and moments any further method takes, with no such search. Spin–orbit coupling is left out unless it's named. The values are thermal means at 295 K over the interpolated bands' Fermi surface, of both spins. ρλ is the resistivity times the mean free path if every state has the same path, and at equal specularity and reflection a lower one usually means that walls and grain boundaries cost less. Its mean is that of the mean conductivity. The ballistic conductance is per area of the named plane. Sheets are counted in the double-zone scheme where the space group sticks bands together. A separate HSE06 run did search for a lower state, and the doubts give its result. These values have no lab check of their own.", "conventional_cell_by_method": {"r²SCAN": {"a_A": 6.831, "c_A": 5.4089}, "PBEsol": {"a_A": 6.7804, "c_A": 5.3187}, "RPBE": {"a_A": 6.9035, "c_A": 5.4195}}, "primitive_cell_in_r²SCAN": {"vectors_A": [[-3.4155, 3.4155, 2.7044], [3.4155, -3.4155, 2.7044], [3.4155, 3.4155, -2.7044]], "fractional_sites": [["Zr", 0.6515, 0.1515, 0.8031], ["Zr", 0.3485, 0.8485, 0.1969], ["Zr", 0.1515, 0.3485, 0.5], ["Zr", 0.8485, 0.6515, 0.5], ["Al", 0.25, 0.25, 0.0], ["Al", 0.75, 0.75, 0.0]]}, "by_method": {"r²SCAN": {"rho_lambda_1e-16_ohm_m2": {"along a": 15.4, "along c": 9.68, "mean": 12.8}, "ballistic_conductance_1e15_S_m2": {"(001)": 0.639, "(100)": 0.497, "(110)": 0.501, "(101)": 0.65, "(111)": 0.622, "mean over all planes": 0.584}, "area_of_both_spins_per_A2": 23.8, "mean_speed_1e5_m_s": 3.74, "states_per_eV_and_atom": 0.918}, "PBEsol": {"rho_lambda_1e-16_ohm_m2": {"along a": 14.4, "along c": 9.16, "mean": 12.1}, "ballistic_conductance_1e15_S_m2": {"(001)": 0.698, "(100)": 0.538, "(110)": 0.542, "(101)": 0.685, "(111)": 0.657, "mean over all planes": 0.62}, "area_of_both_spins_per_A2": 25.3, "mean_speed_1e5_m_s": 3.39, "states_per_eV_and_atom": 1.05}, "RPBE": {"rho_lambda_1e-16_ohm_m2": {"along a": 15.1, "along c": 9.24, "mean": 12.5}, "ballistic_conductance_1e15_S_m2": {"(001)": 0.678, "(100)": 0.514, "(110)": 0.515, "(101)": 0.671, "(111)": 0.642, "mean over all planes": 0.602}, "area_of_both_spins_per_A2": 24.5, "mean_speed_1e5_m_s": 3.32, "states_per_eV_and_atom": 1.08}, "r²SCAN with spin–orbit coupling": {"rho_lambda_1e-16_ohm_m2": {"along a": 15.5, "along c": 9.7, "mean": 12.9}, "ballistic_conductance_1e15_S_m2": {"(001)": 0.637, "(100)": 0.494, "(110)": 0.499, "(101)": 0.647, "(111)": 0.62, "mean over all planes": 0.581}, "area_of_both_spins_per_A2": 23.7, "mean_speed_1e5_m_s": 3.72, "states_per_eV_and_atom": 0.921}, "LAK": {"rho_lambda_1e-16_ohm_m2": {"along a": 16.4, "along c": 10.1, "mean": 13.6}, "ballistic_conductance_1e15_S_m2": {"(001)": 0.607, "(100)": 0.466, "(110)": 0.467, "(101)": 0.618, "(111)": 0.586, "mean over all planes": 0.551}, "area_of_both_spins_per_A2": 22.4, "mean_speed_1e5_m_s": 3.92, "states_per_eV_and_atom": 0.836}, "TASK": {"rho_lambda_1e-16_ohm_m2": {"along a": 16.6, "along c": 10.2, "mean": 13.7}, "ballistic_conductance_1e15_S_m2": {"(001)": 0.6, "(100)": 0.463, "(110)": 0.463, "(101)": 0.613, "(111)": 0.581, "mean over all planes": 0.546}, "area_of_both_spins_per_A2": 22.3, "mean_speed_1e5_m_s": 4.16, "states_per_eV_and_atom": 0.783}, "HSE06": {"rho_lambda_1e-16_ohm_m2": {"along a": 17.1, "along c": 10.2, "mean": 14.0}, "ballistic_conductance_1e15_S_m2": {"(001)": 0.598, "(100)": 0.451, "(110)": 0.451, "(101)": 0.608, "(111)": 0.575, "mean over all planes": 0.538}, "area_of_both_spins_per_A2": 21.9, "mean_speed_1e5_m_s": 4.45, "states_per_eV_and_atom": 0.724}}, "mean_rho_lambda": {"range_across_methods_as_percent_of_their_mean": 14.0, "over_copper's_in_the_same_functional": {"r²SCAN": 1.95, "PBEsol": 1.85, "RPBE": 1.8, "r²SCAN with spin–orbit coupling": 1.96, "LAK": 2.07, "TASK": 2.09, "HSE06": 2.12}}, "sheets_in_r²SCAN_at_0_K_with_at_least_1_percent_of_the_area": [{"copies": 1, "form": "open", "percent_of_the_area": 46.0, "mean_speed_1e5_m_s": 3.83}, {"copies": 1, "form": "closed, around electrons", "percent_of_the_area": 33.0, "mean_speed_1e5_m_s": 3.61}, {"copies": 2, "form": "closed, around holes", "percent_of_the_area": 7.7, "mean_speed_1e5_m_s": 4.24}, {"copies": 2, "form": "closed, around electrons", "percent_of_the_area": 6.8, "mean_speed_1e5_m_s": 3.96}, {"copies": 2, "form": "closed, around holes", "percent_of_the_area": 4.9, "mean_speed_1e5_m_s": 2.21}, {"copies": 2, "form": "closed, around holes", "percent_of_the_area": 1.6, "mean_speed_1e5_m_s": 3.23}], "percent_of_the_projected_states_within_0.1_eV_of_the_Fermi_level_in_r²SCAN": {"Zr s": 5, "Zr p": 3, "Zr d": 73, "Al s": 1, "Al p": 17}, "notes_on_the_results": {"doubts": ["In HSE06 the program warned of a possible lower state, with a gap or unpaired spins, though true metals can get that warning too. A search of the primitive cell found none."]}, "run_times": ["r²SCAN relaxation of the crystal, with a search for lower electronic states, in the DFT code (6 atoms): 357 s on 32 vCPUs (Intel Xeon).", "PBEsol relaxation of the crystal, with a search for lower electronic states, in the DFT code (6 atoms): 128 s on 32 vCPUs (Intel Xeon).", "RPBE relaxation of the crystal, with a search for lower electronic states, in the DFT code (6 atoms): 115 s on 32 vCPUs (Intel Xeon).", "r²SCAN Fermi surface, in the DFT code (6 atoms): 16 s on 16 vCPUs (AMD EPYC).", "PBEsol Fermi surface, in the DFT code (6 atoms): 9 s on 16 vCPUs (AMD EPYC).", "RPBE Fermi surface, in the DFT code (6 atoms): 12 s on 16 vCPUs (Intel Xeon).", "r²SCAN with spin–orbit coupling Fermi surface, in the DFT code (6 atoms): 33 s on 16 vCPUs (AMD EPYC).", "LAK Fermi surface, in the DFT code (6 atoms): 16 s on 16 vCPUs (Intel Xeon 6975P-C).", "TASK Fermi surface, in the DFT code (6 atoms): 33 s on 16 vCPUs (Intel Xeon).", "HSE06 Fermi surface, in the DFT code (6 atoms): 43 s on 16 vCPUs (Intel Xeon).", "HSE06 Fermi surface after a search for lower electronic states, in the DFT code (6 atoms): 238 s on 16 vCPUs (Intel Xeon)."]}